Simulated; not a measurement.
{"property": "how strain changes a point defect's energies", "host": "zircon-type HfSiO4", "formula": "HfSiO4", "defect": "La on a site of Hf paired with an interstitial H", "symbol": "La_Hf–H_i", "method": "Plane-wave PAW DFT, in a supercell of 180 sites with one k-point away from Γ, Gaussian smearing of 0.01 eV and no symmetry, at 0 K and without vibrations, dispersion or spin–orbit coupling. Each charge starts from its own lowest site, structure and spin, which a search of many sites, rebonded shapes and random moves had found in r²SCAN and HSE06, without strain and with an older build. HSE06 relaxed the atoms to 0.005 eV/Å without strain, and to 0.01 at each strain of the series. DD-r²SCAN, r²SCAN and HSEsol each moved the atoms again, without strain. Each method has its own lattice and elastic constants, and its cutoff's middle is 510 eV in HSE06, 570 eV in DD-r²SCAN, 570 eV in r²SCAN and 570 eV in HSEsol. DD-r²SCAN is a dielectric-dependent global hybrid on r²SCAN, whose 26.9% of exact exchange is the inverse of r²SCAN's optical permittivity. Each relaxed cell was searched for lower electronic states, with an open shell's net spin held. A strained one starts from the unstrained structure and magnetic order, so another form may come lower under strain. Dipoles come from the stress less the perfect supercell's, averaged over the defect's own symmetry. Charged formation energies have Kumagai and Oba's correction, with r²SCAN's static permittivity and its slope in the strain. Their dipoles take the band edge's own slope, in place of the program's estimated offset.", "known_error": "Against measurements, and as a share of their mean size, HSE06 missed the volumes of 12 dopants in Si, Ge, GaAs and diamond by 20% on average, the pressure shifts of 16 levels in Si, Ge, GaAs and InP by 19%, and the traceless dipoles of 6 defects in Si and diamond by 26%, with every clear sign right. Most of those levels' shifts are largely the band's own. No other host was checked, and so no oxide or nitride.", "definitions": "Strain and stress are positive in tension. The conventional cell's a lies along x and its b in the plane of x and y, and tensors are listed as xx, yy, zz, yz, xz and xy. The elastic dipole is minus the formation energy's slope in the strain, with the atoms' chemical potentials fixed. The relaxation volume is that energy's slope in the pressure, where 1 Å³ is 6.24 meV/GPa. It's the crystal's change of volume at a fixed number of sites. An atom's listed neighbours are only its nearest, and may leave out bonds that are over about a tenth longer. A charged defect's values depend on where its electrons go, and have the Fermi level tied to the valence band's top unless they name the conduction band. Where a strain splits either edge, dipoles and slopes take its mean, while the series takes the highest valence state and the lowest conduction one. Under biaxial strain the crystal is a film on the named plane with a free face, and under uniaxial stress a bar along the named direction with free sides, both by linear elasticity. Slopes are for the printed orientation under each equivalent plane or direction. The series takes at each sign the one that lowers the energy most, as if the defect could turn. Each charge is oriented and turned by itself, so the difference of two charges' printed slopes needn't be a level's. The values hold only for the printed form and its copies under the host's symmetry. Any form on an unlike site or along an unlike bond wasn't strained, though it can lie close in energy and have slopes of the other sign.", "notes": ["By the search it can also take the charge -2, at which it wasn't strained.", "All the methods share a supercell and k-point that needn't have the host's symmetry. Where an unpaired electron has nearly equal orbitals to choose from, that can pick one or turn the dipole.", "r²SCAN has no value for the charge +2, since a carrier spread over the supercell.", "r²SCAN has no value for the charge +1, since an atom moved 0.47 Å from HSE06's structure."], "host_crystal": {"space_group": "I4_1/amd", "a_b_c_Å": {"HSE06": [6.591, 6.591, 5.958], "DD-r²SCAN": [6.552, 6.552, 5.937], "r²SCAN": [6.581, 6.581, 5.971], "HSEsol": [6.547, 6.547, 5.927]}, "volume_per_atom_Å3": {"HSE06": 10.78, "DD-r²SCAN": 10.62, "r²SCAN": 10.78, "HSEsol": 10.58}, "bulk_modulus_GPa": {"HSE06": 231, "DD-r²SCAN": 248, "r²SCAN": 235, "HSEsol": 244}, "elastic_constants_in_HSE06_GPa": {"C11": 438, "C12": 66, "C13": 155, "C33": 507, "C44": 116, "C66": 53}, "band_gap_eV": {"HSE06": 7.24, "DD-r²SCAN": 8.67, "r²SCAN": 5.99, "HSEsol": 7.25}, "gap_under_pressure_meV_per_GPa": {"HSE06": 24.6, "DD-r²SCAN": 24.3, "r²SCAN": 24.8, "HSEsol": 22.5}, "dipole_to_add_per_unit_charge_for_the_conduction_band_in_HSE06_eV": [5.8, 5.8, 5.3, 0.0, 0.0, 0.0]}, "states": [{"charge": 2, "net_spin_μB": 2, "structure_in_HSE06": {"point_group_within_0.04_Å": "1", "in_words": "One H lies between the sites, with 1 O at 0.98 Å. One La has 8 O at 2.33 to 2.47 Å, 1 H at 2.65 Å and 2 Si at 3.06 to 3.08 Å, and lies 0.21 Å from a site of Hf, which in the perfect crystal has 8 neighbours at a mean 2.19 Å. The host's other largest moves are O by 0.60 Å, O by 0.56 Å, O by 0.44 Å and O by 0.42 Å. The largest moments, in μB, are 0.51 on O, 0.49 on O, 0.36 on O and 0.32 on O.", "nearest_atoms_Å": ["H -0.70 1.08 -0.32", "La 0.70 -1.08 0.32", "O 0.26 1.28 -0.22", "O -1.60 -0.90 0.70", "O 0.56 -3.42 0.00", "O 3.07 -0.85 0.63", "O 0.64 -2.19 2.44", "O 1.87 -0.92 -1.79", "O -0.67 -0.93 -1.73", "O 0.61 0.37 2.32", "Si 0.60 -0.86 3.37", "Si 0.56 -0.90 -2.75", "O 0.85 -5.77 -0.50", "O 5.42 -1.17 1.10", "O 1.77 -7.46 -1.61", "O 7.15 -2.10 2.23"]}, "Bader_charges_and_volumes_in_HSE06": "H +0.64 e and 1.4 Å³; La +2.27 e and 16.1 Å³; the perfect host's Hf +2.85 e and 9.4 Å³; the perfect host's O -1.54 e and 13.1 Å³; the perfect host's Si +3.30 e and 2.8 Å³", "elastic_dipole_eV": {"HSE06": [24.6, 28.1, 39.2, -0.4, -0.2, 1.3], "DD-r²SCAN": [26.6, 29.7, 41.5, -0.4, 0.0, 1.0], "HSEsol": [24.5, 27.9, 39.0, -0.6, -0.5, 1.3]}, "relaxation_volume_Å3": {"HSE06": 20.2, "DD-r²SCAN": 20.1, "HSEsol": 19.1}, "relaxation_volume_with_the_Fermi_level_at_the_conduction_band_Å3": {"HSE06": 28.1, "DD-r²SCAN": 27.9, "HSEsol": 26.3}, "slopes_of_the_formation_energy": {"meV_per_%_of_biaxial_strain": {"(0 0 1)": {"HSE06": -287, "DD-r²SCAN": -309, "HSEsol": -286}}, "meV_per_%_of_strain_under_uniaxial_stress": {"[1 0 0]": {"HSE06": -118, "DD-r²SCAN": -130, "HSEsol": -117}, "[0 1 0]": {"HSE06": -155, "DD-r²SCAN": -163, "HSEsol": -153}}}}, {"charge": 1, "net_spin_μB": 1, "structure_in_HSE06": {"point_group_within_0.04_Å": "1", "in_words": "One H lies between the sites, with 1 O at 0.98 Å. One La has 8 O at 2.25 to 2.49 Å, 1 H at 2.64 Å and 2 Si at 3.03 to 3.09 Å, and lies 0.16 Å from a site of Hf, which in the perfect crystal has 8 neighbours at a mean 2.19 Å. The host's other largest moves are O by 0.58 Å, O by 0.44 Å and O by 0.41 Å. The largest moments, in μB, are 0.51 on O and 0.33 on O.", "nearest_atoms_Å": ["H -0.72 1.05 -0.34", "La 0.72 -1.06 0.34", "O 0.23 1.27 -0.21", "O 0.58 -3.26 -0.06", "O -1.60 -0.94 0.69", "O 3.11 -0.90 0.62", "O 0.64 -2.25 2.41", "O -0.67 -0.95 -1.73", "O 1.88 -0.94 -1.79", "O 0.62 0.32 2.35", "Si 0.60 -0.95 3.36", "Si 0.57 -0.95 -2.74", "O 5.45 -1.22 1.11", "O 7.16 -2.14 2.23"]}, "Bader_charges_and_volumes_in_HSE06": "H +0.64 e and 1.3 Å³; La +2.26 e and 15.9 Å³", "elastic_dipole_eV": {"HSE06": [22.6, 28.8, 33.1, 0.1, -0.5, -0.2], "DD-r²SCAN": [25.0, 30.1, 35.1, 0.0, -0.2, -0.4], "HSEsol": [22.8, 28.7, 32.9, 0.0, -0.7, -0.3]}, "relaxation_volume_Å3": {"HSE06": 18.9, "DD-r²SCAN": 18.9, "HSEsol": 18.0}, "relaxation_volume_with_the_Fermi_level_at_the_conduction_band_Å3": {"HSE06": 22.9, "DD-r²SCAN": 22.8, "HSEsol": 21.6}, "slopes_of_the_formation_energy": {"meV_per_%_of_biaxial_strain": {"(0 0 1)": {"HSE06": -311, "DD-r²SCAN": -337, "HSEsol": -314}}, "meV_per_%_of_strain_under_uniaxial_stress": {"[1 0 0]": {"HSE06": -116, "DD-r²SCAN": -133, "HSEsol": -117}, "[0 1 0]": {"HSE06": -180, "DD-r²SCAN": -186, "HSEsol": -179}}}}, {"charge": 0, "net_spin_μB": 0, "structure_in_HSE06": {"point_group_within_0.1_Å": "1", "in_words": "One La has 8 O at 2.29 to 2.58 Å and 2 Si at 3.01 to 3.16 Å, and lies on a site of Hf, which in the perfect crystal has 8 neighbours at a mean 2.19 Å. One H lies between the sites, with 1 O at 0.99 Å. The host's other largest moves are O by 0.44 Å.", "nearest_atoms_Å": ["H -0.69 -0.66 1.15", "La 0.69 0.66 -1.15", "O -0.58 0.31 1.06", "Si 0.81 0.63 2.00", "O 2.96 0.67 -1.48", "O 0.61 2.92 -0.72", "O 0.70 -1.62 -0.74", "O -1.64 0.66 -1.43", "O 0.65 1.95 -3.20", "O 0.66 -0.63 -3.20", "O 1.98 0.69 0.95", "Si 0.66 0.66 -4.17"]}, "Bader_charges_and_volumes_in_HSE06": "La +2.26 e and 15.6 Å³; H +0.64 e and 1.3 Å³", "elastic_dipole_eV": {"HSE06": [31.8, 24.9, 26.1, -1.3, 0.3, 0.2], "DD-r²SCAN": [33.8, 27.0, 27.5, -1.4, 0.3, 0.2], "r²SCAN": [32.4, 25.8, 26.4, -1.3, 0.3, 0.2], "HSEsol": [32.0, 25.4, 26.0, -1.3, 0.2, 0.3]}, "relaxation_volume_Å3": {"HSE06": 19.3, "DD-r²SCAN": 19.2, "r²SCAN": 19.4, "HSEsol": 18.4}, "slopes_of_the_formation_energy": {"meV_per_%_of_biaxial_strain": {"(0 0 1)": {"HSE06": -408, "DD-r²SCAN": -440, "r²SCAN": -417, "HSEsol": -415}}, "meV_per_%_of_strain_under_uniaxial_stress": {"[1 0 0]": {"HSE06": -230, "DD-r²SCAN": -244, "r²SCAN": -233, "HSEsol": -231}, "[0 1 0]": {"HSE06": -158, "DD-r²SCAN": -173, "r²SCAN": -163, "HSEsol": -161}}}}], "levels": [{"transition": "(+2/+1)", "above_the_valence_band_eV": {"HSE06": 0.17, "DD-r²SCAN": 0.81, "HSEsol": 0.13}, "growth_of_its_distance_from_the_valence_band_meV_per_GPa": {"HSE06": -8, "DD-r²SCAN": -8, "HSEsol": -7}, "growth_of_its_distance_from_the_conduction_band_meV_per_GPa": {"HSE06": 33, "DD-r²SCAN": 32, "HSEsol": 30}}, {"transition": "(+1/0)", "above_the_valence_band_eV": {"HSE06": 0.26, "DD-r²SCAN": 0.94, "HSEsol": 0.25}, "growth_of_its_distance_from_the_valence_band_meV_per_GPa": {"HSE06": 2, "DD-r²SCAN": 2, "HSEsol": 3}, "growth_of_its_distance_from_the_conduction_band_meV_per_GPa": {"HSE06": 22, "DD-r²SCAN": 22, "HSEsol": 20}}], "agreement_of_the_methods": "Each of the defect's volumes and slopes has 3 to 4 methods. Of the 17 that aren't close to zero, they agree on every sign, and their range is a median 7% of the largest size. They agree on the order of the charges' volumes.", "series_in_HSE06": {"hydrostatic_pressure": {"volume_change_%": [-1.5, 0.0, 1.5], "pressure_GPa": [3.61, 0.0, -3.33], "band_gap_eV": [7.323, 7.238, 7.152], "charge_+2": {"change_in_formation_energy_meV": [434, 0, -428], "the_same_at_the_conduction_band_meV": [603, 0, -601], "mean_distance_from_H_to_its_1_nearest_O_Å": [0.985, 0.984, 0.983], "mean_distance_from_La_to_its_8_nearest_O_Å": [2.399, 2.413, 2.427]}, "charge_+1": {"change_in_formation_energy_meV": [410, 0, -405], "the_same_at_the_conduction_band_meV": [495, 0, -491], "mean_distance_from_H_to_its_1_nearest_O_Å": [0.987, 0.985, 0.984], "mean_distance_from_La_to_its_8_nearest_O_Å": [2.388, 2.401, 2.414]}, "charge_0": {"change_in_formation_energy_meV": [422, 0, -414], "mean_distance_from_La_to_its_7_nearest_O_Å": [2.352, 2.366, 2.38], "mean_distance_from_H_to_its_1_nearest_O_Å": [0.989, 0.986, 0.984]}, "(+2/+1)_above_the_valence_band_eV": [0.144, 0.168, 0.191], "(+1/0)_above_the_valence_band_eV": [0.276, 0.255]}, "biaxial_strain_on_(0 0 1)": {"strain_%": [-2.0, -1.0, 0.0, 1.0, 2.0], "stress_GPa": [-9.11, -4.33, 0.0, 3.88, 7.31], "volume_change_per_unit_strain": 1.39, "band_gap_eV": [7.374, 7.32, 7.238, 7.15, 7.062], "rise_of_the_valence_top_beyond_its_mean_slope_meV": [-2, 1, 0, 5, 11], "charge_+2": {"change_in_formation_energy_meV": [592, 296, 0, -270, -517], "the_same_at_the_conduction_band_meV": [863, 460, 0, -447, -870], "mean_distance_from_H_to_its_1_nearest_O_Å": [0.988, 0.986, 0.984, 0.982, 0.981], "mean_distance_from_La_to_its_8_nearest_O_Å": [2.394, 2.403, 2.413, 2.423, 2.434]}, "charge_+1": {"change_in_formation_energy_meV": [644, 319, 0, -298, -575], "the_same_at_the_conduction_band_meV": [780, 401, 0, -386, -751], "mean_distance_from_H_to_its_1_nearest_O_Å": [0.991, 0.988, 0.985, 0.984, 0.982], "mean_distance_from_La_to_its_8_nearest_O_Å": [2.382, 2.391, 2.401, 2.41, 2.421]}, "charge_0": {"change_in_formation_energy_meV": [852, 417, 0, -397, -771], "mean_distance_from_La_to_its_7_nearest_O_Å": [2.342, 2.353, 2.366, 2.378, 2.391], "mean_distance_from_H_to_its_1_nearest_O_Å": [0.995, 0.99, 0.986, 0.983, 0.981]}, "(+2/+1)_above_the_valence_band_eV": [0.22, 0.191, 0.168, 0.14, 0.111], "notes": ["At +2%, the two levels of the charge +1 are in reverse order, so it isn't stable at any Fermi level there."]}, "uniaxial_stress_along_[1 0 0]_unless_another_is_named": {"strain_%": [-1.0, 0.0, 1.0], "stress_GPa": [-4.05, 0.0, 3.74], "volume_change_per_unit_strain": 0.66, "band_gap_eV": [7.277, 7.238, 7.197], "charge_+2": {"direction": ["[1 0 0]", null, "[0 1 0]"], "change_in_formation_energy_meV": [119, 0, -152], "the_same_at_the_conduction_band_meV": [196, 0, -234], "mean_distance_from_H_to_its_1_nearest_O_Å": [0.985, 0.984, 0.984], "mean_distance_from_La_to_its_8_nearest_O_Å": [2.408, 2.413, 2.418]}, "charge_+1": {"direction": ["[1 0 0]", null, "[0 1 0]"], "change_in_formation_energy_meV": [117, 0, -179], "the_same_at_the_conduction_band_meV": [155, 0, -220], "mean_distance_from_H_to_its_1_nearest_O_Å": [0.987, 0.985, 0.985], "mean_distance_from_La_to_its_8_nearest_O_Å": [2.396, 2.401, 2.405]}, "charge_0": {"direction": ["[0 1 0]", null, "[1 0 0]"], "change_in_formation_energy_meV": [162, 0, -228], "mean_distance_from_La_to_its_7_nearest_O_Å": [2.36, 2.366, 2.372], "mean_distance_from_H_to_its_1_nearest_O_Å": [0.989, 0.986, 0.985]}, "(+2/+1)_above_the_valence_band_eV": [0.166, 0.168, 0.141]}}, "run_times": ["HSE06 relaxation and search for lower states of the perfect supercell, in the DFT code (180 atoms): 38 s on one H200.", "HSE06 relaxation and search for lower states, in the DFT code, 3 runs (181 atoms): 45 to 73 s each on one H100.", "HSE06 relaxations and searches for lower states under strain of the perfect supercell, in the DFT code, 4 runs (180 atoms): 69 to 143 s each on one H200.", "HSE06 relaxations and searches for lower states under strain, in the DFT code, 3 runs (181 atoms): 270 to 293 s each on one H100.", "DD-r²SCAN relaxation and search for lower states of the perfect supercell, in the DFT code (180 atoms): 55 s on one H200.", "DD-r²SCAN relaxation and search for lower states, in the DFT code, 3 runs (181 atoms): 64 to 87 s each on one H100.", "r²SCAN relaxation and search for lower states of the perfect supercell, in the DFT code (180 atoms): 201 s on 16 vCPUs (AMD EPYC).", "r²SCAN relaxation and search for lower states, in the DFT code, 3 runs (181 atoms): 319 to 995 s each on 16 vCPUs (AMD EPYC 9755, Intel Xeon 6975P-C).", "HSEsol relaxation and search for lower states of the perfect supercell, in the DFT code (180 atoms): 69 s on one H100.", "HSEsol relaxation and search for lower states, in the DFT code, 3 runs (181 atoms): 61 to 103 s each on one H100."]}